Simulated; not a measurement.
{"formula": "La4Si2Sb", "space_group": "I-42d", "property": "magnetic ground state among collinear orders", "method": {"name": "r²SCAN", "program": "dft", "known_error": "On metals with no moment on V to Ni or in an f shell in our tests, it told rightly whether a magnet has a net moment or is an antiferromagnet in 4 of 7, gave moments to 7 of 18 that have no magnetic order, and made weak magnets' moments several times too large. Its competing phases and elements may have used any of our builds. Put on one zero, their energies agreed within 0.13 meV per atom in nine of ten, but about one magnetic run in fifty ended in another state."}, "notes": ["The values leave out spin–orbit coupling."], "structure": {"cell": {"a": 9.499, "c": 9.429}, "sites": [["La", "16e", 0.0683, 0.175, 0.316], ["Si", "8d", 0.3728, 0.25, 0.125], ["Sb", "4a", 0, 0, 0]], "relaxed_in": "r²SCAN", "starting_structure": "a guess, made by putting other elements into another crystal's structure, and relaxing or resizing it with learned potentials"}, "values": {"magnetic_order": "none", "kind_of_order_is_decided_in_this_method": true, "net_moment_μB_per_formula_unit": 0.0}, "ground_state": {"method": "r²SCAN", "program": "dft", "energy_above_hull_meV_per_atom": 9}, "notes_on_the_results": {"notes": ["No lower state came from starting with parallel or opposed spins."]}}